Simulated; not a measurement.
{"material": "C2/m Ni₃Sn₄(20-1) on Pnma SnS(100)", "family": "metals on semiconductors and insulators", "design": {"substrate": "SnS", "film": "Ni3Sn4", "fit": 1}, "method": "One abrupt interface between two stoichiometric slabs in vacuum, at 0 K, with the film strained to the substrate. Indices are on the axes of each space group's standard setting. Each crystal was relaxed beforehand in r²SCAN+rVV10 in VASP. The learned potential PET-MAD ranked its faces and endings, and with D3 chose the arrangement, and but for magnetic metals and some other magnets set the film's thinning and inner displacements and each slab's far face, which DFT holds as they are. r²SCAN+rVV10 in our DFT code (PAW, 480 eV, dipole correction) relaxed up to 6 Å on each side of the interface, and the same atoms of each slab alone, for up to three pairs of endings. The values are those of the pair with the highest work of separation less the cost of its two cuts, which is the potential's less what the bare slabs gain in DFT. Band edges are those of the unstrained bulk crystals in HSE06, plus any spin–orbit shift from r²SCAN in VASP, lined up by the atoms' potentials in each slab's middle, and followed to the interface along any field there.", "check_against_measurements": {"summary": "The barriers were compared with published measurements on 249 pairs, whatever face was measured and with a pair's two barriers related by its measured gap, and were 0.45 eV off for electrons and 0.53 for holes (root mean square), with the largest misses on wide gaps. Their differences between two substrates under one metal beat predicting none, though for electrons only narrowly without the gaps of over 5 eV, but those between two metals on one substrate didn't: they were 0.44 eV off against 0.38, though 70% of those measured at 0.2 eV or more had the right sign. The works were compared with those of 62 pairs, mostly from liquid drops on ceramics or glass and then raised by 28% (the median by which the solid metals' calculated surface energies exceed their liquids' measured surface tensions), and were 0.76 J/m² too high on average, most of all on nitrides, SiC and diamond, and their differences were worse than predicting none (1.04 against 0.54 J/m²). The dipole is unchecked. Where two metals' barriers were calculated to differ by 0.65 eV or more, the measured difference was typically a third of that, so a ranking of metals is the calculation's, and may not hold in real contacts. The 25 electron barriers that were calculated at 0.6 eV or less, with 1.5 eV or more for holes, were 0.5 eV too low on average. About a fifth of the library was added after this comparison: most of its magnets, ordered alloys and semimetals, every crystal of over 24 atoms, and those with Pr, Nd or a noble gas. Eleven electron barriers with those metals, seven of them Cr's, were then 0.77 eV off, or 0.43 without Cr on BN, which was 2.2 eV too low. Three more were stopped unfinished.", "properties": {"electron barrier": {"bar": "missed, with an error in a change of substrate of 0.63 eV, against a bar of 0.40 and 1.31 for predicting no change", "least_change_taken_as_resolved": "0.65 eV"}, "hole barrier": {"bar": "missed, with an error in a change of substrate of 0.80 eV, against a bar of 0.40 and 1.71 for predicting no change", "least_change_taken_as_resolved": "0.8 eV"}}, "failed": {"a barrier's change between two metals on one substrate": "an error of 0.44 eV, against a bar of 0.40 and 0.38 for predicting no change", "work of separation": "an error in a change of 1.04 J/m², against a bar of 0.45 and 0.54 for predicting no change"}}, "known_limit": "Against measurements of liquid metals on crystals with a gap, this method's works of separation did worse than predicting no change. They are those of ideal, clean faces, and can be many times the measured ones, above all on diamond, SiC and nitrides.", "warnings": ["Nothing tests how far the two crystals would react in time, or whether this interface could be grown. Other faces, endings or oxygen contents can give very different values."], "substrate": {"formula": "SnS", "space_group": "Pnma", "lattice_lengths_A": [11.164, 3.962, 4.426], "face": "(100)", "cells_in_the_ending": 1, "outer_planes_before_relaxing": "Sn, S at 0.3 Å, S at 2.6 Å, Sn at 2.9 Å", "on_the_relaxed_bare_face": "each element's outermost atom lies at a depth of 0.0 Å for Sn and 0.4 Å for S", "hse06_gap_eV": 1.23, "r2scan_rvv10_gap_without_spin_orbit_coupling_eV": 1.05, "spin_orbit_coupling_included": true, "bare_ionisation_energy_eV": 4.73, "bare_electron_affinity_eV": 3.51}, "film": {"formula": "Ni3Sn4", "space_group": "C2/m", "lattice_lengths_A": [12.135, 4.041, 5.201], "face": "(20-1)", "cells_in_the_ending": 1, "outer_planes_before_relaxing": "Sn, Ni at 0.3 Å, Ni at 0.7 Å, Ni at 1.2 Å", "on_the_relaxed_bare_face": "each element's outermost atom lies at a depth of 0.0 Å for Sn and 0.6 Å for Ni", "note": "The lattice lengths are the unstrained crystal's, and the bare levels the strained film's.", "bare_work_function_eV": 4.39}, "fit": "2 cells of Ni₃Sn₄(20-1) on 3 of SnS(100), with [010] along [010], in 52.6 Å² and 90 atoms; the film is strained by −1.9% and −3.5% in the plane and +2.3% along its normal", "values": {"electron_barrier_eV": 0.75, "hole_barrier_eV": 0.48, "work_of_separation_J_per_m2": 0.84, "shortest_distance_across_A": 2.59, "interface_dipole_eV": 0.14}, "standard_errors": {}, "definitions": {"electron_barrier_eV": "The substrate's conduction edge less the Fermi level.", "hole_barrier_eV": "The Fermi level less the substrate's valence edge.", "work_of_separation_J_per_m2": "The energy to part the interface into two relaxed slabs, with the film still strained.", "shortest_distance_across_A": "The shortest distance between an atom of the substrate and one of the film.", "interface_dipole_eV": "How far joining raises the film's levels against the substrate's, from where a common vacuum level puts them."}, "search": ["the learned potential PET-MAD, with D3's dispersion, relaxed 48 placings of 3 pairs of endings, and has a work of separation of 0.90 J/m² for this one", "SnS ends, before relaxing and in one cell of its face, in Sn, S at 0.3 Å, S at 2.6 Å, Sn at 2.9 Å", "Ni₃Sn₄ ends, before relaxing and in one cell of its face, in Sn, Ni at 0.3 Å, Ni at 0.7 Å, Ni at 1.2 Å"], "other_endings": ["in the same DFT with Ni₃Sn₄ ending in Sn₂, Sn at 1.6 Å, Ni at 1.9 Å, Ni at 2.4 Å, which ranks 0.40 J/m² behind: electron barrier 0.99 eV, hole barrier 0.24 eV, dipole +0.16 eV and work of separation 0.47 J/m², with a bare work function of 4.66 eV for Ni₃Sn₄ and Sn–Sn nearest across (its joined cell's furthest atom, of Sn, moved 0.18 Å)", "in the same DFT with Ni₃Sn₄ ending in Sn, Sn at 1.3 Å, Ni at 1.7 Å, Ni at 2.1 Å (the cut goes through a plane of Sn₂, and leaves it partly filled, with Sn), which ranks 0.43 J/m² behind: electron barrier 0.68 eV, hole barrier 0.55 eV, dipole +0.25 eV and work of separation 0.46 J/m², with a bare work function of 4.44 eV for Ni₃Sn₄ and Sn–Sn nearest across (its joined cell's furthest atom, of Sn, moved 0.81 Å)"], "bonding": "shortest distance across 2.59 Å (Sn–S, the film's atom first); contacts within 1.17 times their covalent radii and 0.7 Å of both atoms' shortest: Sn–S 1.9 per nm² at 2.59 Å, Ni–Sn 7.6 per nm² at 2.60–3.07 Å, Sn–Sn 3.8 per nm² at 2.85–3.08 Å", "structure": {"cell_A": [[3.962, 0.0, 0.0], [0.0, 13.278, 0.0], [0.0, 0.0, 48.0]], "symbols": "Sn S S Sn Sn S S Sn Sn S S Sn Sn S S Sn Sn S S Sn Sn S S Sn Sn S S Sn Sn S S Sn Sn S S Sn Sn S S Sn Sn S S Sn Sn S S Sn Sn Sn Sn Ni Ni Ni Sn Sn Sn Sn Ni Ni Ni Sn Sn Sn Sn Ni Ni Ni Sn Sn Sn Sn Ni Ni Ni Sn Sn Sn Sn Ni Ni Ni Sn Sn Sn Sn Ni Ni Ni Sn", "substrate_atoms": 48, "positions_from_the_learned_potential_A": [[2.97, 3.97, 6.87], [0.99, 2.23, 7.23], [2.96, 4.43, 9.43], [0.98, 1.74, 9.78], [2.97, 2.77, 12.48], [0.99, 0.07, 12.82], [2.97, 2.28, 15.07], [0.99, 0.56, 15.41], [2.97, 3.87, 18.06], [0.99, 2.14, 18.41], [2.97, 4.36, 20.65], [0.99, 1.66, 21.0], [2.97, 2.75, 24.3], [1.0, 0.05, 24.21], [2.96, 1.58, 26.64], [0.98, 13.02, 27.07], [2.97, 8.39, 6.87], [0.99, 6.66, 7.23], [2.96, 8.86, 9.43], [0.98, 6.16, 9.78], [2.97, 7.2, 12.48], [0.99, 4.5, 12.82], [2.97, 6.71, 15.07], [0.99, 4.98, 15.41], [2.97, 8.3, 18.06], [0.99, 6.57, 18.41], [2.97, 8.78, 20.65], [0.99, 6.08, 21.0], [2.98, 6.95, 23.8], [0.99, 4.32, 25.1], [2.97, 7.26, 26.35], [0.96, 5.23, 27.56], [2.97, 12.82, 6.87], [0.99, 11.09, 7.23], [2.96, 0.01, 9.43], [0.98, 10.59, 9.78], [2.97, 11.62, 12.48], [0.99, 8.92, 12.82], [2.97, 11.13, 15.07], [0.99, 9.41, 15.41], [2.97, 12.72, 18.06], [0.99, 11.0, 18.41], [2.97, 13.21, 20.65], [0.99, 10.51, 21.0], [2.98, 11.72, 23.59], [1.0, 8.74, 23.73], [2.97, 11.01, 26.08], [0.98, 9.15, 26.21], [2.94, 3.3, 41.13], [0.96, 5.7, 40.91], [2.94, 7.74, 39.57], [2.94, 5.15, 39.15], [2.94, 2.5, 38.72], [0.96, 6.56, 38.22], [0.96, 3.95, 38.07], [2.94, 6.04, 36.61], [2.94, 1.7, 36.34], [0.96, 3.79, 35.02], [2.94, 7.83, 34.7], [2.94, 5.2, 34.24], [2.94, 2.58, 33.79], [0.96, 6.61, 33.46], [0.96, 2.06, 32.15], [2.94, 4.38, 31.86], [0.96, 6.47, 30.43], [0.96, 3.8, 30.24], [0.96, 1.24, 29.78], [2.94, 5.21, 29.22], [2.94, 2.67, 28.97], [0.96, 9.94, 41.13], [2.94, 12.34, 40.91], [0.96, 1.1, 39.57], [0.96, 11.79, 39.15], [0.96, 9.14, 38.72], [2.94, 13.2, 38.22], [2.94, 10.58, 38.07], [0.96, 12.68, 36.61], [0.96, 8.34, 36.34], [2.94, 10.43, 35.02], [0.96, 1.2, 34.7], [0.96, 11.84, 34.24], [0.96, 9.21, 33.79], [2.94, 13.25, 33.44], [2.94, 8.69, 32.15], [0.96, 11.02, 31.89], [2.95, 13.09, 30.38], [2.94, 10.45, 30.29], [2.94, 7.88, 29.76], [0.97, 11.93, 29.43], [0.97, 9.4, 29.03]], "relaxed_positions_A": [[2.97, 3.97, 6.87], [0.99, 2.23, 7.23], [2.96, 4.43, 9.43], [0.98, 1.74, 9.78], [2.97, 2.77, 12.48], [0.99, 0.07, 12.82], [2.97, 2.28, 15.07], [0.99, 0.56, 15.41], [2.97, 3.87, 18.06], [0.99, 2.14, 18.41], [2.97, 4.36, 20.65], [0.99, 1.66, 21.0], [2.96, 2.73, 24.34], [0.99, 0.07, 24.21], [2.96, 1.53, 26.68], [0.98, 12.93, 27.0], [2.97, 8.39, 6.87], [0.99, 6.66, 7.23], [2.96, 8.86, 9.43], [0.98, 6.16, 9.78], [2.97, 7.2, 12.48], [0.99, 4.5, 12.82], [2.97, 6.71, 15.07], [0.99, 4.98, 15.41], [2.97, 8.3, 18.06], [0.99, 6.57, 18.41], [2.97, 8.78, 20.65], [0.99, 6.08, 21.0], [2.98, 6.98, 23.74], [0.98, 4.31, 25.11], [2.97, 7.27, 26.3], [0.96, 5.24, 27.59], [2.97, 12.82, 6.87], [0.99, 11.09, 7.23], [2.96, 0.01, 9.43], [0.98, 10.59, 9.78], [2.97, 11.62, 12.48], [0.99, 8.92, 12.82], [2.97, 11.13, 15.07], [0.99, 9.41, 15.41], [2.97, 12.72, 18.06], [0.99, 11.0, 18.41], [2.97, 13.21, 20.65], [0.99, 10.51, 21.0], [2.97, 11.75, 23.53], [0.99, 8.76, 23.7], [2.97, 10.99, 26.01], [0.99, 9.12, 26.2], [2.95, 3.32, 41.18], [0.96, 5.72, 40.96], [2.94, 7.75, 39.62], [2.95, 5.17, 39.2], [2.95, 2.52, 38.76], [0.96, 6.58, 38.27], [0.96, 3.96, 38.11], [2.95, 6.06, 36.66], [2.95, 1.72, 36.39], [0.97, 3.81, 35.07], [2.95, 7.85, 34.75], [2.95, 5.22, 34.28], [2.95, 2.62, 33.88], [0.97, 6.65, 33.47], [0.96, 2.1, 32.23], [2.95, 4.4, 31.88], [0.96, 6.48, 30.41], [0.96, 3.79, 30.3], [0.97, 1.3, 29.87], [2.94, 5.21, 29.28], [2.95, 2.7, 28.99], [0.97, 9.96, 41.18], [2.95, 12.36, 40.96], [0.96, 1.12, 39.62], [0.96, 11.81, 39.2], [0.96, 9.16, 38.76], [2.95, 13.22, 38.27], [2.95, 10.6, 38.11], [0.96, 12.7, 36.66], [0.97, 8.36, 36.39], [2.95, 10.45, 35.07], [0.97, 1.21, 34.75], [0.96, 11.86, 34.28], [0.97, 9.25, 33.87], [2.95, 13.28, 33.45], [2.95, 8.74, 32.19], [0.97, 11.05, 31.91], [2.95, 13.11, 30.34], [2.95, 10.46, 30.32], [2.95, 7.92, 29.79], [0.97, 11.96, 29.42], [0.97, 9.45, 29.03]], "largest_force_eV_per_A": 0.029}, "run_times": ["structure search with the learned potential PET-MAD and D3 (90 atoms): 203 s on 16 vCPUs (AMD EPYC).", "r²SCAN+rVV10 potentials and edges of a bulk crystal in our DFT code (8 atoms): 8 s on 16 vCPUs (Intel Xeon).", "HSE06 band edges of a bulk crystal in our DFT code (8 atoms): 20 s on 16 vCPUs (Intel Xeon).", "r²SCAN+rVV10 relaxation of a slab in our DFT code, 7 runs (42 to 90 atoms): 43 to 573 s each on 16 vCPUs (AMD EPYC, Intel Xeon).", "r²SCAN+rVV10 single point of a slab in our DFT code, 7 runs (42 to 90 atoms): 53 to 979 s each on 16 vCPUs (AMD EPYC, Intel Xeon)."]}